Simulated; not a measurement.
{"property": "nucleation of a metal on a surface: a small cluster, flat against heaped", "metal": "Zn", "atoms": 5, "substrate": "bare rutile TiO₂(110)", "series": ["Zn clusters on bare rutile TiO₂(110), by the number of atoms", "Clusters of 5 atoms on bare rutile TiO₂(110), by the metal", "Clusters of 5 Zn atoms, by the substrate"], "slab": "The slab was cut from the bulk crystal, with 3 trilayers, of which the lowest is held. Its back has split water, which stands in for the crystal below. Its cell has 126 atoms. Binding on this face swings with the number of layers. The slab's highest filled level lies in its lower half, about 0.3 eV inside the upper half's gap.", "method": "Plane-wave PAW DFT, with a dipole correction, a 2×2 k-mesh and 0.03 eV of Gaussian smearing, from which the energies are extrapolated to none. r²SCAN+rVV10 (cutoff 570 eV) chose the structures. PBEsol (510 eV) and rev-vdW-DF2 (510 eV) relaxed those again wherever they give a value, with no wider search. All are on r²SCAN+rVV10's lattice. In the DFT code each final energy had a search for lower electronic states with collinear spins, which doesn't try every magnetic order. There is no spin–orbit, zero-point or thermal term, and no vibrations were calculated. The free atom is in each method's lowest state, which needn't be the real atom's.", "search": "The learned potentials PET-MAD-S v1.6.0 and PET-OMat-S v1.0.0 (with D3) and a third one relaxed 490 random, grown and altered starts, and any that split or came within 4.3 Å of its periodic image was dropped. r²SCAN+rVV10 at 450 eV on a 1×1 k-mesh shifted off Γ began to relax 23 of their low structures, and went on with 8, of which 3 had the full settings. A potential also chose some of the relaxations' steps, but every structure here ends on DFT's own forces (at most 0.06 eV/Å, or 0.08 in the other relaxed methods).", "definitions": "A cluster is heaped if an atom sits on top of others, or stands over 1.2 Å above one and clearly further from the slab, so an upright one counts. Any other is called flat, and can be tilted, puckered or even three-dimensional. Either may be a saddle. One under which a bond of the slab has parted counts apart, as reacted. Reactions, alloying and defects weren't searched for. But for their difference, the energies are of the lower of flat and heaped, and a positive binding is a gain.", "known_errors": "This method missed our own marks against measurements. In r²SCAN+rVV10, dimers' binding on metals had a median error of 47% (0.09 eV; always guessing the measured median gives 34%), too strong in 6 of 14, with the right sign in 10 of 11 changes over 0.1 eV. Lone atoms' binding, nearly all on metals, had a median error of 26% (0.53 eV; always guessing the measured median gives 15%), too strong in 21 of 26, with the right sign in 48 of 62 changes over 0.1 eV. Whether the flat cluster of six is the lower gave the observed wetting in 50 of 59 pairs, and wrongly said 'wets' in 9 and 'does not wet' in 0, while guessing that metals alone are wetted gets 50. No nitride, silica or passivated face was among these. A search of twice the effort from another seed, on 25 random pairs of this sort, ended over 0.1 eV lower for 8 of 129 structures and as much higher for 1 (by at most 1.2 eV, or 11% of that one's binding against free atoms). It found 6 forms that the first hadn't, and missed 3. With a denser mesh (and a metal one layer thicker) or a wider sheet, the binding per atom of 12 clusters of four against free atoms moved by at most 0.09 eV (2%). Heaped less flat moved by at most 0.11 eV (10% of its mean size), but for one case whose new search missed the lowest heap, by 2.0 eV.", "doubts": ["Some of these results are doubtful; see the notes after them."], "note": "Its flat form's atoms differ in height by 0.8 Å, so that form isn't a level layer.", "energies_eV": {"heaped less flat, for the whole cluster (positive if flat is lower)": {"r²SCAN+rVV10": 0.07, "PBEsol": -0.06, "rev-vdW-DF2": 0.01}, "binding per atom, against lone adatoms": {"r²SCAN+rVV10": 0.64, "PBEsol": 0.65, "rev-vdW-DF2": 0.35}, "binding of the last atom, against a lone adatom": {"r²SCAN+rVV10": 0.35, "PBEsol": 0.43, "rev-vdW-DF2": 0.18}, "energy per atom over the bulk metal": {"r²SCAN+rVV10": 0.65, "PBEsol": 0.68, "rev-vdW-DF2": 0.46}, "binding per atom, against free atoms": {"r²SCAN+rVV10": 1.03, "PBEsol": 0.9, "rev-vdW-DF2": 0.64}, "binding against two clusters, of 3 and 2 atoms": {"r²SCAN+rVV10": 0.03, "PBEsol": 0.06, "rev-vdW-DF2": 0.14}}, "agreement_on_the_sign": {"heaped less flat, for the whole cluster (positive if flat is lower)": "the methods disagree", "binding per atom, against lone adatoms": "all 3 methods agree"}, "structures_in_r²SCAN+rVV10": {"surface_cell_ang": [[10.97, 0.0], [3.31, 10.46]], "flat": {"shape": "planar", "raised_atoms": 0, "distances_between_neighbours_ang": [2.32, 2.39, 2.39, 2.46, 3.04], "each_atom's_nearest_in_the_slab_ang": ["O 2.03", "O 3.19, O 3.31, Ti 3.54", "O 2.04, O 2.08", "O 2.04", "O 1.95"], "heights_over_the_clean_slab's_highest_atom_but_H_ang": [1.54, 1.88, 1.12, 1.97, 1.37], "largest_move_of_a_slab_atom_but_H_ang": 0.35, "bader_charge_e": 1.69, "atoms'_Hirshfeld_moments_muB": [0.0, 0.0, 0.0, 0.0, 0.0], "moment_of_the_cell_muB": -0.5, "work_function_eV": 4.3, "binding_within_the_cluster_lifted_off_and_frozen_eV": 0.49, "binding_of_that_frozen_cluster_to_the_slab_eV": 4.67, "distance_to_its_periodic_image_ang": 5.2, "atoms_from_its_middle_ang": ["Zn -1.23 0.31 -0.04", "Zn 1.07 -0.28 0.30", "Zn 2.51 -1.92 -0.45", "Zn -3.61 -0.17 0.39", "Zn 1.25 2.05 -0.21"], "nearest_slab_atoms_ang": ["O 0.50 3.27 -1.54", "O -1.88 1.49 -1.55", "O -4.28 -0.19 -1.53", "O 4.23 -1.95 -1.56", "O 2.00 -3.59 -1.57", "O 1.96 -1.21 -2.75", "Ti 3.18 -2.91 -2.97", "O 0.50 0.79 -2.65", "O 2.87 2.54 -2.67", "O -1.90 -0.95 -2.67", "Ti -0.70 2.43 -2.75", "Ti -3.09 0.68 -2.78", "Ti 2.43 0.67 -3.00", "Ti 1.73 4.21 -2.70"]}, "heaped": {"shape": "three-dimensional", "raised_atoms": 1, "distances_between_neighbours_ang": [2.31, 2.39, 2.4, 2.41, 2.83], "each_atom's_nearest_in_the_slab_ang": ["O 3.41", "O 2.04, O 2.04", "O 1.93", "O 1.94", "O 5.17"], "heights_over_the_clean_slab's_highest_atom_but_H_ang": [2.05, 1.08, 1.34, 1.33, 4.34], "largest_move_of_a_slab_atom_but_H_ang": 0.37, "bader_charge_e": 1.55, "atoms'_Hirshfeld_moments_muB": [0.0, 0.0, 0.0, 0.0, 0.0], "moment_of_the_cell_muB": -0.5, "work_function_eV": 3.98, "binding_within_the_cluster_lifted_off_and_frozen_eV": 0.9, "binding_of_that_frozen_cluster_to_the_slab_eV": 4.19, "distance_to_its_periodic_image_ang": 7.9, "atoms_from_its_middle_ang": ["Zn -0.22 0.38 0.02", "Zn -1.49 2.06 -0.95", "Zn 1.96 -0.26 -0.69", "Zn -0.33 -1.91 -0.70", "Zn 0.08 -0.28 2.31"], "nearest_slab_atoms_ang": ["O 2.86 -1.37 -2.00", "O 0.48 -3.11 -2.00", "O -3.22 2.11 -2.01", "O -1.00 3.74 -2.01", "O -0.96 1.36 -3.19", "Ti -2.21 3.06 -3.43", "O 0.50 -0.64 -3.15", "O -1.87 -2.39 -3.12", "O 2.88 1.10 -3.12", "Ti -0.73 -4.06 -3.13", "Ti 4.13 -0.50 -3.13", "Ti -1.43 -0.51 -3.46", "Ti 1.70 -2.29 -3.27", "Ti 0.96 1.24 -3.46"]}}, "lone_adatom": {"binding_against_the_free_atom_eV": {"r²SCAN+rVV10": 0.39, "PBEsol": 0.25, "rev-vdW-DF2": 0.29}, "in_r²SCAN+rVV10": {"each_atom's_nearest_in_the_slab_ang": ["O 2.15"], "heights_over_the_clean_slab's_highest_atom_but_H_ang": [1.09], "largest_move_of_a_slab_atom_but_H_ang": 0.14, "bader_charge_e": 0.27, "atoms'_Hirshfeld_moments_muB": [0.0], "moment_of_the_cell_muB": 0.0, "highest_filled_and_lowest_empty_level_on_the_mesh_from_the_vacuum_eV": [-5.94, -5.07]}}, "free_atom's_unpaired_electrons": {"r²SCAN+rVV10": 0.0, "PBEsol": 0.0, "rev-vdW-DF2": 0.0, "HSE06+D3(BJ)": 0.0}, "bulk_metal_cohesive_energy_eV": {"r²SCAN+rVV10": 1.69, "PBEsol": 1.58, "rev-vdW-DF2": 1.1}, "clean_slab_in_r²SCAN+rVV10": {"band_edges_from_the_vacuum_on_a_2x2_mesh_through_Gamma_eV": [-7.53, -5.3]}, "other_runs": "Those of the lone adatom, the clean slab and the other references are in this pair's record of two atoms, and each smaller cluster's in its own.", "notes_on_the_results": {"doubts": ["The program questioned the state or energy of the flat cluster of 4 in HSE06+D3(BJ) (excitonic_instability) and the heaped cluster of 4 in HSE06+D3(BJ) (excitonic_instability, unconfirmed_state)."]}, "run_times": ["relaxations with a learned potential, and not DFT, 5 runs (131 atoms): 2 to 45 s each on one shared H100.", "search for a cluster's structures on the learned potential PET-MAD-S v1.6.0 (131 atoms): 659 s on 8 vCPUs (Intel Xeon).", "search for a cluster's structures on the learned potential PET-OMat-S v1.0.0 (131 atoms): 697 s on 8 vCPUs (AMD EPYC).", "r²SCAN+rVV10 points of a first look at a cluster, in the DFT code, 11 runs (131 atoms): 12 to 16 s each on one H100.", "r²SCAN+rVV10 points of a first look at a cluster (first steps chosen on PET-MAD-S v1.6.0, corrected to them), in the DFT code, 6 runs (131 atoms): 24 to 35 s each on one H100.", "r²SCAN+rVV10 points of a first look at a cluster (first steps chosen on PET-OMat-S v1.0.0, corrected to them), in the DFT code, 6 runs (131 atoms): 20 to 23 s each on one H100.", "r²SCAN+rVV10 points that relax a cluster (first steps chosen on PET-MAD-S v1.6.0, corrected to them), in the DFT code, 4 runs (131 atoms): 21 to 42 s each on one H100.", "r²SCAN+rVV10 points that relax a cluster, in the DFT code, 2 runs (131 atoms): 36 to 53 s each on one H100.", "r²SCAN+rVV10 points that relax a cluster (first steps chosen on PET-OMat-S v1.0.0, corrected to them), in the DFT code, 2 runs (131 atoms): 16 to 25 s each on one H100.", "r²SCAN+rVV10 points that relax a cluster, with the search for lower states (first steps chosen on PET-MAD-S v1.6.0, corrected to them), in the DFT code, 2 runs (131 atoms): 57 to 74 s each on one H100.", "r²SCAN+rVV10 points that relax a cluster, with the search for lower states (first steps chosen on PET-OMat-S v1.0.0, corrected to them), in the DFT code (131 atoms): 54 s on one H100.", "PBEsol points that relax a cluster, with the search for lower states (first steps chosen on PET-MAD-S v1.6.0, corrected to them), in the DFT code (131 atoms): 43 s on one H100.", "rev-vdW-DF2 points that relax a cluster, with the search for lower states (first steps chosen on PET-MAD-S v1.6.0, corrected to them), in the DFT code (131 atoms): 49 s on one H100.", "r²SCAN+rVV10 single points of a cluster lifted off its slab, with the search for lower states, in the DFT code, 2 runs (5 atoms): 11 to 13 s each on one H100.", "PBEsol points that relax a cluster, with the search for lower states (first steps chosen on PET-OMat-S v1.0.0, corrected to them), in the DFT code (131 atoms): 44 s on one H100.", "rev-vdW-DF2 points that relax a cluster, with the search for lower states (first steps chosen on PET-OMat-S v1.0.0, corrected to them), in the DFT code (131 atoms): 42 s on one H100."]}